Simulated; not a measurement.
{"formula": "Ga4B6O15", "space_group": "R3", "property": "Bader charges", "method": {"name": "r²SCAN, with Bader's analysis of the density", "program": "our DFT code", "known_error": "In our tests on over 100 crystals, our DFT code's and VASP's mean charges of an element differed by 0.01 e in the median, and by about 0.3 e at most, in perchlorates, where our DFT code's match a calculation with all the electrons."}, "notes": ["Sites are numbered by element in the order of the structure's list, and are given only where an element's atoms differ by 0.05 e or more.", "A Bader charge is not an oxidation state: in a salt it's usually smaller, and in an alloy it also counts how the atoms share the space.", "Our own script averages the atoms' charges, and gives any maximum of the density on a bond between two like atoms of a non-metal or metalloid to those atoms.", "The remaining notes are on the crystal's structure and ground state.", "The gap in r²SCAN is typically 20 to 30% too narrow, by our tests."], "values": {"mean_charges_e": {"Ga": 2.07, "B": 2.43, "O": -1.53}, "charges_of_unlike_sites_e": {"O1": -1.52, "O2": -1.5, "O3": -1.48, "O4": -1.64, "O5": -1.49}, "mean_basin_volumes_Å3": {"Ga": 6.8, "B": 1.5, "O": 14.6}}, "structure": {"cell": {"a": 11.854, "c": 6.572}, "sites": [["Ga", "3a", 0, 0, 0], ["Ga", "9b", 0.0283, 0.7707, 0.0593], ["B", "9b", 0.1832, 0.0448, 0.3174], ["B", "9b", 0.1953, 0.725, 0.3241], ["O", "9b", 0.0538, 0.1528, 0.1888], ["O", "9b", 0.0717, 0.6842, 0.2629], ["O", "9b", 0.1542, 0.1201, 0.8558], ["O", "9b", 0.1614, 0.0337, 0.5264], ["O", "9b", 0.1779, 0.7968, 0.9006]], "relaxed_in": "r²SCAN", "starting_structure": "a guess, made by putting other elements into another crystal's structure, and relaxing or resizing it with learned potentials"}, "ground_state": {"method": "r²SCAN", "program": "our DFT code", "energy_above_hull_meV_per_atom": 29, "magnetic_order": "none"}, "notes_on_the_results": {"notes": ["The basins leave out 4% of the cell, where the density is under 0.001 electrons per bohr³."]}, "run_times": {"this_property": ["Our DFT code, r²SCAN single point with Bader charges (25 atoms, 175 k-points): 16 s on 16 vCPUs (AMD EPYC)."]}}